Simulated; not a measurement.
{"formula": "NaBa3OsO6", "space_group": "R-3c", "property": "a calculation that gave no result", "of": {"calculation": "magnetocrystalline anisotropy", "settings": {"functional": "r2SCAN", "self-consistent": false}}, "method": {"name": "magnetocrystalline anisotropy, for the crystal as relaxed in r²SCAN", "program": "dft"}, "notes": ["The remaining notes are on the crystal's structure and ground state.", "With spin–orbit coupling a gap in r²SCAN is usually too narrow, so it needn't be nearer the real one than the gap without.", "The magnetic orders were compared without spin–orbit coupling, which is strong on Os, and can change which is lowest.", "r²SCAN can choose the wrong magnetic order, or give one to a crystal that really has none."], "caution": "The crystal's structure or ground state is in some doubt; see the notes after the results.", "structure": {"cell": {"a": 10.168, "c": 11.9}, "sites": [["Na", "6a", 0, 0, 0.25], ["Ba", "18e", 0.355, 0, 0.25], ["Os", "6b", 0, 0, 0], ["O", "36f", 0.0171, 0.1663, 0.4014]], "relaxed_in": "r²SCAN", "starting_structure": "a guess, made by putting other elements into another crystal's structure, and relaxing or resizing it with learned potentials"}, "ground_state": {"method": "r²SCAN", "program": "dft", "energy_above_hull_meV_per_atom": 0, "magnetic_order": "antiferromagnetic"}, "notes_on_the_results": {"notes": ["The anisotropy is not settled, since the spins' response to spin–orbit coupling could not be solved in second variation. Self-consistent runs, which don't need that response, weren't made.", "The remaining notes are on the crystal's structure and ground state.", "Without a U, the gap in r²SCAN of a compound with moments on an open d shell can be several times too narrow."]}, "run_times": {"this_calculation": ["r²SCAN single point with force-theorem magnetic anisotropy, stopped by an error (22 atoms, 32 k-points, spin-polarised): 38 s on 16 vCPUs (Intel Xeon).", "r²SCAN single point (22 atoms, 32 k-points, spin-polarised): 77 s on 4 vCPUs (Intel Xeon).", "pymatgen, Ewald sums of magnetic dipoles: 1 s on 4 vCPUs (AMD EPYC).", "Together these used 15 vCPU-minutes."]}}